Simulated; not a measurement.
{"formula": "SrNi4Si2", "space_group": "I4/mcm", "property": "Bader charges", "method": {"name": "r²SCAN, with Bader's analysis of the density", "program": "our DFT code", "known_error": "In our tests on over 100 crystals, our DFT code's and VASP's mean charges of an element differed by 0.01 e in the median, and by about 0.3 e at most, in perchlorates, where our DFT code's match a calculation with all the electrons."}, "notes": ["A Bader charge is not an oxidation state: in a salt it's usually smaller, and in an alloy it also counts how the atoms share the space.", "Our own script averages the atoms' charges, and gives any maximum of the density on a bond between two like atoms of a non-metal or metalloid to those atoms.", "Electrons between the atoms, as in an electride, count as an atom's unless the density has a maximum there."], "values": {"mean_charges_e": {"Sr": 1.31, "Ni": -0.33, "Si": 0.01}, "mean_basin_volumes_Å3": {"Sr": 16.5, "Ni": 12.7, "Si": 15.3}}, "structure": {"cell": {"a": 7.42, "c": 7.107}, "sites": [["Sr", "4a", 0, 0, 0.25], ["Ni", "16l", 0.1429, 0.6429, 0.1631], ["Si", "8h", 0.3499, 0.8499, 0]], "relaxed_in": "r²SCAN", "starting_structure": "a guess, made by putting other elements into another crystal's structure, and relaxing or resizing it with learned potentials"}, "ground_state": {"method": "r²SCAN", "program": "our DFT code", "energy_above_hull_meV_per_atom": 103, "magnetic_order": "none"}, "run_times": {"this_property": ["Our DFT code, r²SCAN single point with Bader charges (14 atoms, 8×8×8 k-mesh): 62 s on 4 vCPUs (Intel Xeon)."]}}